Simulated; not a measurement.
{"material": "P6/mmm NbAu₂(11-20) on I4₁/amd HfSiO₄(101)", "family": "metals on semiconductors and insulators", "design": {"substrate": "HfSiO4", "film": "NbAu2", "fit": 1}, "method": "One abrupt interface between two stoichiometric slabs in vacuum, at 0 K, with the film strained to the substrate. Indices are on the axes of each space group's standard setting. Each crystal was relaxed beforehand in r²SCAN+rVV10 in VASP. The learned potential PET-MAD ranked its faces and endings, and with D3 chose the arrangement, and but for magnetic metals and some other magnets set the film's thinning and inner displacements and each slab's far face, which DFT holds as they are. r²SCAN+rVV10 in our DFT code (PAW, 480 eV, dipole correction) relaxed up to 6 Å on each side of the interface, and the same atoms of each slab alone, for up to three pairs of endings. The values are those of the pair with the highest work of separation less the cost of its two cuts, which is the potential's less what the bare slabs gain in DFT. Band edges are those of the unstrained bulk crystals in HSE06, plus any spin–orbit shift from r²SCAN in VASP, lined up by the atoms' potentials in each slab's middle, and followed to the interface along any field there.", "check_against_measurements": {"summary": "The barriers were compared with published measurements on 249 pairs, whatever face was measured and with a pair's two barriers related by its measured gap, and were 0.45 eV off for electrons and 0.53 for holes (root mean square), with the largest misses on wide gaps. Their differences between two substrates under one metal beat predicting none, though for electrons only narrowly without the gaps of over 5 eV, but those between two metals on one substrate didn't: they were 0.44 eV off against 0.38, though 70% of those measured at 0.2 eV or more had the right sign. The works were compared with those of 62 pairs, mostly from liquid drops on ceramics or glass and then raised by 28% (the median by which the solid metals' calculated surface energies exceed their liquids' measured surface tensions), and were 0.76 J/m² too high on average, most of all on nitrides, SiC and diamond, and their differences were worse than predicting none (1.04 against 0.54 J/m²). The dipole is unchecked. Where two metals' barriers were calculated to differ by 0.65 eV or more, the measured difference was typically a third of that, so a ranking of metals is the calculation's, and may not hold in real contacts. The 25 electron barriers that were calculated at 0.6 eV or less, with 1.5 eV or more for holes, were 0.5 eV too low on average. About a fifth of the library was added after this comparison: most of its magnets, ordered alloys and semimetals, every crystal of over 24 atoms, and those with Pr, Nd or a noble gas. Eleven electron barriers with those metals, seven of them Cr's, were then 0.77 eV off, or 0.43 without Cr on BN, which was 2.2 eV too low. Three more were stopped unfinished.", "properties": {"electron barrier": {"bar": "missed, with an error in a change of substrate of 0.63 eV, against a bar of 0.40 and 1.31 for predicting no change", "least_change_taken_as_resolved": "0.65 eV"}, "hole barrier": {"bar": "missed, with an error in a change of substrate of 0.80 eV, against a bar of 0.40 and 1.71 for predicting no change", "least_change_taken_as_resolved": "0.8 eV"}}, "failed": {"a barrier's change between two metals on one substrate": "an error of 0.44 eV, against a bar of 0.40 and 0.38 for predicting no change", "work of separation": "an error in a change of 1.04 J/m², against a bar of 0.45 and 0.54 for predicting no change"}}, "known_limit": "Against measurements of liquid metals on crystals with a gap, this method's works of separation did worse than predicting no change. They are those of ideal, clean faces, and can be many times the measured ones, above all on diamond, SiC and nitrides.", "warnings": ["Nothing tests how far the two crystals would react in time, or whether this interface could be grown. Other faces, endings or oxygen contents can give very different values."], "substrate": {"formula": "HfSiO4", "space_group": "I4_1/amd", "lattice_lengths_A": [6.557, 6.557, 5.963], "face": "(101)", "cells_in_the_ending": 1, "outer_planes_before_relaxing": "Hf, O₃ at 0.4 Å, SiO at 1.1 Å, SiO at 2.2 Å", "on_the_relaxed_bare_face": "each element's outermost atom lies at a depth of 0.0 Å for O, 0.2 Å for Hf and 0.8 Å for Si", "hse06_gap_eV": 7.29, "r2scan_rvv10_gap_without_spin_orbit_coupling_eV": 6.06, "spin_orbit_coupling_included": true, "bare_ionisation_energy_eV": 7.26, "bare_electron_affinity_eV": -0.03}, "film": {"formula": "NbAu2", "space_group": "P6/mmm", "lattice_lengths_A": [4.65, 4.65, 2.733], "face": "(11-20)", "cells_in_the_ending": 1, "outer_planes_before_relaxing": "NbAu₂, NbAu₂ at 2.3 Å", "on_the_relaxed_bare_face": "each element's outermost atom lies at a depth of 0.0 Å for Au and 0.3 Å for Nb", "note": "The lattice lengths are the unstrained crystal's, and the bare levels the strained film's.", "bare_work_function_eV": 5.19}, "fit": "4 cells of NbAu₂(11-20) on 3 of HfSiO₄(101), with [0001] along [1-1-1], in 87.2 Å² and 240 atoms; the film is strained by +2.0% and −3.0% in the plane and +0.9% along its normal", "values": {"electron_barrier_eV": 3.55, "hole_barrier_eV": 3.74, "work_of_separation_J_per_m2": 1.61, "shortest_distance_across_A": 2.12, "interface_dipole_eV": 1.67}, "standard_errors": {}, "definitions": {"electron_barrier_eV": "The substrate's conduction edge less the Fermi level.", "hole_barrier_eV": "The Fermi level less the substrate's valence edge.", "work_of_separation_J_per_m2": "The energy to part the interface into two relaxed slabs, with the film still strained.", "shortest_distance_across_A": "The shortest distance between an atom of the substrate and one of the film.", "interface_dipole_eV": "How far joining raises the film's levels against the substrate's, from where a common vacuum level puts them."}, "search": ["the learned potential PET-MAD, with D3's dispersion, relaxed 32 placings, and has a work of separation of 1.66 J/m² for this one", "HfSiO₄ ends, before relaxing and in one cell of its face, in Hf, O₃ at 0.4 Å, SiO at 1.1 Å, SiO at 2.2 Å", "NbAu₂ ends, before relaxing and in one cell of its face, in NbAu₂, NbAu₂ at 2.3 Å"], "other_endings": [], "bonding": "shortest distance across 2.12 Å (Nb–O, the film's atom first); contacts within 1.17 times their covalent radii and 0.7 Å of both atoms' shortest: Nb–O 5.7 per nm² at 2.12–2.40 Å, Au–Hf 6.9 per nm² at 2.76–3.45 Å, Nb–Hf 1.1 per nm² at 3.23 Å", "structure": {"cell_A": [[5.512, 0.0, 0.0], [-0.675, 15.814, 0.0], [0.0, 0.0, 46.08]], "symbols": "Hf O O O O Si Si O O O O Hf Hf O O O O Si Si O O O O Hf Hf O O O O Si Si O O O O Hf Hf O O O O Si Si O O O O Hf Hf O O O O Si Si O O O O Hf Hf O O O O Si Si O O O O Hf Hf O O O O Si Si O O O O Hf Hf O O O O Si Si O O O O Hf Hf O O O O Si Si O O O O Hf Hf O O O O Si Si O O O O Hf Hf O O O O Si Si O O O O Hf Hf O O O O Si Si O O O O Hf Hf O O O O Si Si O O O O Hf Hf O O O O Si Si O O O O Hf Hf O O O O Si Si O O O O Hf Nb Au Au Nb Au Au Nb Au Au Nb Au Au Nb Au Au Nb Au Au Nb Au Au Nb Au Au Nb Au Au Nb Au Au Nb Au Au Nb Au Au Nb Au Au Nb Au Au Nb Au Au Nb Au Au Nb Au Au Nb Au Au Nb Au Au Nb Au Au", "substrate_atoms": 180, "positions_from_the_learned_potential_A": [[4.5, 3.33, 6.95], [3.13, 4.77, 6.78], [-0.03, 1.6, 6.78], [2.88, 2.13, 7.24], [0.55, 4.49, 7.6], [0.28, 0.2, 7.52], [2.95, 2.19, 8.82], [4.29, 3.17, 8.96], [0.4, 0.3, 9.2], [1.69, 2.77, 9.63], [3.14, 0.81, 9.63], [0.31, 4.31, 9.92], [1.39, 1.03, 10.99], [-0.04, 2.54, 11.34], [4.03, 4.49, 11.34], [1.27, 5.02, 11.6], [2.86, 2.11, 12.09], [4.16, 3.08, 12.11], [1.41, 5.12, 13.22], [1.1, 0.81, 13.23], [4.3, 3.18, 13.73], [4.0, 0.39, 14.01], [1.55, 3.71, 14.01], [2.55, 1.89, 14.32], [5.31, 3.93, 15.42], [2.24, 0.15, 15.73], [0.8, 2.1, 15.73], [3.55, 2.63, 16.01], [1.25, 5.0, 16.5], [0.94, 0.69, 16.52], [3.69, 2.73, 17.63], [5.0, 3.7, 17.65], [1.08, 0.8, 18.14], [2.39, 3.28, 18.42], [3.83, 1.33, 18.42], [0.94, 4.77, 18.73], [2.08, 1.54, 19.83], [0.63, 3.03, 20.14], [4.7, 4.99, 20.14], [0.33, 0.24, 20.43], [3.53, 2.61, 20.92], [4.84, 3.58, 20.94], [0.47, 0.35, 22.04], [1.77, 1.31, 22.06], [4.96, 3.67, 22.56], [4.67, 0.89, 22.82], [2.21, 4.2, 22.82], [3.23, 2.38, 23.14], [0.45, 4.42, 24.22], [2.91, 0.65, 24.55], [1.51, 2.64, 24.59], [4.27, 3.05, 24.94], [0.27, 0.34, 25.27], [1.64, 1.22, 25.34], [4.39, 3.22, 26.55], [0.14, 4.24, 26.55], [1.77, 1.27, 26.97], [2.98, 3.65, 27.26], [4.63, 1.88, 27.53], [-0.66, 15.76, 27.35], [0.6, 8.6, 6.95], [4.74, 10.04, 6.78], [1.58, 6.87, 6.78], [4.49, 7.4, 7.24], [2.16, 9.76, 7.6], [1.89, 5.48, 7.52], [4.57, 7.46, 8.82], [0.39, 8.45, 8.96], [2.02, 5.57, 9.2], [3.3, 8.04, 9.63], [4.75, 6.08, 9.63], [1.92, 9.58, 9.92], [3.0, 6.3, 10.99], [1.57, 7.81, 11.34], [0.13, 9.76, 11.34], [2.88, 10.29, 11.6], [4.47, 7.39, 12.09], [0.26, 8.35, 12.11], [3.02, 10.39, 13.22], [2.71, 6.08, 13.23], [0.4, 8.45, 13.73], [0.1, 5.66, 14.01], [3.16, 8.98, 14.01], [4.16, 7.16, 14.32], [1.41, 9.2, 15.42], [3.85, 5.42, 15.73], [2.41, 7.37, 15.73], [5.17, 7.9, 16.01], [2.86, 10.27, 16.5], [2.55, 5.96, 16.52], [-0.21, 8.0, 17.63], [1.1, 8.97, 17.65], [2.69, 6.07, 18.14], [4.0, 8.55, 18.42], [-0.07, 6.6, 18.42], [2.55, 10.04, 18.73], [3.69, 6.81, 19.83], [2.24, 8.31, 20.14], [0.8, 10.26, 20.14], [1.94, 5.51, 20.43], [5.15, 7.89, 20.92], [0.94, 8.85, 20.94], [2.08, 5.62, 22.04], [3.38, 6.58, 22.06], [1.05, 8.94, 22.57], [0.78, 6.16, 22.84], [3.81, 9.47, 22.81], [4.83, 7.67, 23.16], [2.06, 9.68, 24.24], [4.55, 5.92, 24.55], [3.06, 7.86, 24.57], [0.24, 8.5, 24.99], [1.95, 5.46, 25.25], [3.25, 6.45, 25.36], [0.48, 8.55, 26.62], [1.85, 9.45, 26.58], [3.37, 6.44, 26.96], [4.89, 9.27, 27.64], [0.67, 7.07, 27.22], [1.68, 5.36, 27.39], [2.21, 13.87, 6.95], [0.84, 15.31, 6.78], [3.19, 12.14, 6.78], [0.59, 12.67, 7.24], [3.77, 15.03, 7.6], [3.5, 10.75, 7.52], [0.67, 12.73, 8.82], [2.0, 13.72, 8.96], [3.63, 10.84, 9.2], [4.91, 13.31, 9.63], [0.85, 11.35, 9.63], [3.53, 14.85, 9.92], [4.61, 11.57, 10.99], [3.19, 13.08, 11.34], [1.74, 15.03, 11.34], [4.49, 15.56, 11.6], [0.57, 12.66, 12.09], [1.87, 13.62, 12.11], [4.63, 15.66, 13.22], [4.32, 11.35, 13.23], [2.01, 13.72, 13.73], [1.71, 10.93, 14.01], [4.77, 14.25, 14.01], [0.26, 12.43, 14.32], [3.02, 14.47, 15.42], [-0.05, 10.69, 15.73], [4.02, 12.64, 15.73], [1.27, 13.17, 16.01], [4.47, 15.54, 16.5], [4.16, 11.24, 16.52], [1.41, 13.27, 17.63], [2.71, 14.24, 17.65], [4.3, 11.34, 18.14], [0.1, 13.82, 18.42], [1.55, 11.87, 18.42], [4.16, 15.31, 18.73], [-0.21, 12.08, 19.83], [3.85, 13.58, 20.14], [2.41, 15.53, 20.14], [3.55, 10.79, 20.43], [1.25, 13.16, 20.92], [2.55, 14.12, 20.94], [3.69, 10.89, 22.04], [5.0, 11.85, 22.06], [2.68, 14.23, 22.54], [2.39, 11.43, 22.83], [-0.07, 14.76, 22.84], [0.94, 12.93, 23.12], [3.67, 14.95, 24.2], [0.68, 11.22, 24.56], [4.69, 13.15, 24.52], [1.93, 13.7, 24.83], [3.6, 10.72, 25.21], [4.87, 11.76, 25.33], [2.02, 13.77, 26.46], [3.35, 14.75, 26.49], [4.93, 11.87, 26.91], [0.74, 14.42, 27.16], [2.24, 12.36, 27.15], [3.29, 10.71, 27.34], [5.27, 1.67, 38.94], [1.09, 4.21, 39.3], [0.84, 7.04, 39.3], [5.1, 5.62, 36.9], [0.85, 8.23, 36.81], [1.07, 3.01, 36.8], [5.27, 1.67, 34.48], [1.04, 4.29, 34.49], [0.89, 6.95, 34.49], [5.08, 5.58, 32.17], [0.86, 8.23, 32.16], [0.85, 2.91, 32.2], [4.83, 9.49, 29.75], [1.16, 4.12, 29.8], [0.56, 6.84, 29.82], [4.93, 9.58, 38.94], [0.75, 12.11, 39.3], [0.51, 14.95, 39.3], [4.76, 13.53, 36.9], [1.19, 0.32, 36.81], [0.74, 10.92, 36.8], [4.93, 9.57, 34.48], [0.7, 12.2, 34.49], [0.55, 14.86, 34.49], [4.88, 13.48, 32.19], [1.75, 0.34, 32.09], [0.76, 10.91, 32.15], [5.1, 1.79, 29.83], [0.88, 12.05, 29.62], [0.17, 14.81, 29.9], [2.51, 1.67, 38.94], [3.85, 4.21, 39.3], [3.6, 7.04, 39.3], [2.34, 5.62, 36.9], [3.61, 8.23, 36.81], [3.83, 3.01, 36.8], [2.51, 1.67, 34.48], [3.79, 4.29, 34.49], [3.64, 6.95, 34.49], [2.29, 5.58, 32.1], [3.63, 8.21, 32.16], [3.61, 2.88, 32.13], [2.23, 9.61, 30.12], [3.92, 4.38, 29.86], [3.3, 7.05, 29.69], [2.17, 9.58, 38.94], [3.51, 12.11, 39.3], [3.26, 14.95, 39.3], [2.0, 13.53, 36.9], [3.94, 0.32, 36.81], [3.49, 10.92, 36.8], [2.17, 9.57, 34.48], [3.46, 12.2, 34.49], [3.31, 14.86, 34.49], [2.13, 13.5, 32.08], [4.5, 0.28, 32.12], [3.53, 10.89, 32.18], [2.58, 2.04, 28.72], [3.64, 12.37, 29.87], [2.88, 15.26, 29.65]], "relaxed_positions_A": [[4.5, 3.33, 6.95], [3.13, 4.77, 6.78], [-0.03, 1.6, 6.78], [2.88, 2.13, 7.24], [0.55, 4.49, 7.6], [0.28, 0.2, 7.52], [2.95, 2.19, 8.82], [4.29, 3.17, 8.96], [0.4, 0.3, 9.2], [1.69, 2.77, 9.63], [3.14, 0.81, 9.63], [0.31, 4.31, 9.92], [1.39, 1.03, 10.99], [-0.04, 2.54, 11.34], [4.03, 4.49, 11.34], [1.27, 5.02, 11.6], [2.86, 2.11, 12.09], [4.16, 3.08, 12.11], [1.41, 5.12, 13.22], [1.1, 0.81, 13.23], [4.3, 3.18, 13.73], [4.0, 0.39, 14.01], [1.55, 3.71, 14.01], [2.55, 1.89, 14.32], [5.31, 3.93, 15.42], [2.24, 0.15, 15.73], [0.8, 2.1, 15.73], [3.55, 2.63, 16.01], [1.25, 5.0, 16.5], [0.94, 0.69, 16.52], [3.69, 2.73, 17.63], [5.0, 3.7, 17.65], [1.08, 0.8, 18.14], [2.39, 3.28, 18.42], [3.83, 1.33, 18.42], [0.94, 4.77, 18.73], [2.08, 1.54, 19.83], [0.63, 3.03, 20.14], [4.7, 4.99, 20.14], [0.33, 0.24, 20.43], [3.53, 2.61, 20.92], [4.84, 3.58, 20.94], [0.47, 0.35, 22.04], [1.77, 1.31, 22.06], [4.97, 3.67, 22.56], [4.66, 0.89, 22.81], [2.22, 4.2, 22.81], [3.23, 2.38, 23.15], [0.46, 4.41, 24.24], [2.9, 0.63, 24.54], [1.52, 2.63, 24.58], [4.28, 3.03, 24.94], [0.26, 0.35, 25.27], [1.64, 1.22, 25.36], [4.4, 3.22, 26.56], [0.15, 4.23, 26.54], [1.79, 1.27, 26.98], [2.99, 3.66, 27.24], [4.63, 1.88, 27.54], [-0.63, 15.74, 27.36], [0.6, 8.6, 6.95], [4.74, 10.04, 6.78], [1.58, 6.87, 6.78], [4.49, 7.4, 7.24], [2.16, 9.76, 7.6], [1.89, 5.48, 7.52], [4.57, 7.46, 8.82], [0.39, 8.45, 8.96], [2.02, 5.57, 9.2], [3.3, 8.04, 9.63], [4.75, 6.08, 9.63], [1.92, 9.58, 9.92], [3.0, 6.3, 10.99], [1.57, 7.81, 11.34], [0.13, 9.76, 11.34], [2.88, 10.29, 11.6], [4.47, 7.39, 12.09], [0.26, 8.35, 12.11], [3.02, 10.39, 13.22], [2.71, 6.08, 13.23], [0.4, 8.45, 13.73], [0.1, 5.66, 14.01], [3.16, 8.98, 14.01], [4.16, 7.16, 14.32], [1.41, 9.2, 15.42], [3.85, 5.42, 15.73], [2.41, 7.37, 15.73], [5.17, 7.9, 16.01], [2.86, 10.27, 16.5], [2.55, 5.96, 16.52], [-0.21, 8.0, 17.63], [1.1, 8.97, 17.65], [2.69, 6.07, 18.14], [4.0, 8.55, 18.42], [-0.07, 6.6, 18.42], [2.55, 10.04, 18.73], [3.69, 6.81, 19.83], [2.24, 8.31, 20.14], [0.8, 10.26, 20.14], [1.94, 5.51, 20.43], [5.15, 7.89, 20.92], [0.94, 8.85, 20.94], [2.08, 5.62, 22.04], [3.38, 6.58, 22.06], [1.06, 8.94, 22.57], [0.77, 6.16, 22.83], [3.81, 9.46, 22.8], [4.83, 7.66, 23.17], [2.06, 9.67, 24.24], [4.54, 5.91, 24.54], [3.06, 7.85, 24.55], [0.23, 8.49, 24.99], [1.94, 5.47, 25.23], [3.25, 6.45, 25.35], [0.5, 8.55, 26.62], [1.86, 9.45, 26.53], [3.37, 6.45, 26.95], [4.92, 9.29, 27.64], [0.7, 7.08, 27.24], [1.69, 5.36, 27.4], [2.21, 13.87, 6.95], [0.84, 15.31, 6.78], [3.19, 12.14, 6.78], [0.59, 12.67, 7.24], [3.77, 15.03, 7.6], [3.5, 10.75, 7.52], [0.67, 12.73, 8.82], [2.0, 13.72, 8.96], [3.63, 10.84, 9.2], [4.91, 13.31, 9.63], [0.85, 11.35, 9.63], [3.53, 14.85, 9.92], [4.61, 11.57, 10.99], [3.19, 13.08, 11.34], [1.74, 15.03, 11.34], [4.49, 15.56, 11.6], [0.57, 12.66, 12.09], [1.87, 13.62, 12.11], [4.63, 15.66, 13.22], [4.32, 11.35, 13.23], [2.01, 13.72, 13.73], [1.71, 10.93, 14.01], [4.77, 14.25, 14.01], [0.26, 12.43, 14.32], [3.02, 14.47, 15.42], [-0.05, 10.69, 15.73], [4.02, 12.64, 15.73], [1.27, 13.17, 16.01], [4.47, 15.54, 16.5], [4.16, 11.24, 16.52], [1.41, 13.27, 17.63], [2.71, 14.24, 17.65], [4.3, 11.34, 18.14], [0.1, 13.82, 18.42], [1.55, 11.87, 18.42], [4.16, 15.31, 18.73], [-0.21, 12.08, 19.83], [3.85, 13.58, 20.14], [2.41, 15.53, 20.14], [3.55, 10.79, 20.43], [1.25, 13.16, 20.92], [2.55, 14.12, 20.94], [3.69, 10.89, 22.04], [5.0, 11.85, 22.06], [2.69, 14.23, 22.54], [2.38, 11.43, 22.81], [-0.06, 14.76, 22.84], [0.95, 12.93, 23.13], [3.68, 14.95, 24.22], [0.68, 11.22, 24.54], [4.71, 13.15, 24.51], [1.96, 13.67, 24.82], [3.61, 10.71, 25.17], [4.87, 11.75, 25.31], [2.04, 13.75, 26.46], [3.36, 14.74, 26.48], [4.91, 11.85, 26.9], [0.74, 14.4, 27.1], [2.23, 12.34, 27.16], [3.29, 10.71, 27.32], [5.28, 1.76, 39.03], [1.1, 4.3, 39.39], [0.85, 7.13, 39.39], [5.11, 5.71, 36.99], [0.86, 8.32, 36.89], [1.08, 3.1, 36.89], [5.28, 1.76, 34.57], [1.05, 4.38, 34.57], [0.9, 7.04, 34.57], [5.09, 5.7, 32.22], [0.84, 8.32, 32.22], [0.88, 3.08, 32.26], [4.84, 9.56, 29.75], [1.15, 4.15, 29.81], [0.76, 6.92, 29.87], [4.94, 9.67, 39.03], [0.76, 12.2, 39.39], [0.51, 15.04, 39.39], [4.77, 13.62, 36.99], [1.2, 0.41, 36.89], [0.75, 11.01, 36.89], [4.94, 9.67, 34.57], [0.71, 12.29, 34.57], [0.56, 14.95, 34.57], [4.8, 13.64, 32.14], [1.33, 0.46, 32.27], [0.75, 11.01, 32.21], [5.13, 1.81, 29.89], [0.83, 12.39, 29.85], [0.71, 15.28, 29.8], [2.52, 1.76, 39.03], [3.85, 4.3, 39.39], [3.61, 7.13, 39.39], [2.35, 5.71, 36.99], [3.61, 8.32, 36.89], [3.84, 3.1, 36.89], [2.52, 1.76, 34.57], [3.8, 4.38, 34.57], [3.65, 7.04, 34.57], [2.27, 5.68, 32.19], [3.62, 8.32, 32.25], [3.64, 3.07, 32.2], [2.31, 9.68, 30.22], [3.91, 4.43, 29.87], [3.49, 7.08, 29.82], [2.18, 9.67, 39.03], [3.52, 12.2, 39.39], [3.27, 15.04, 39.39], [2.01, 13.62, 36.99], [3.95, 0.41, 36.89], [3.5, 11.01, 36.89], [2.18, 9.67, 34.57], [3.46, 12.29, 34.57], [3.31, 14.95, 34.57], [2.1, 13.66, 32.2], [4.09, 0.44, 32.23], [3.53, 11.0, 32.29], [2.65, 2.06, 28.75], [3.59, 12.25, 29.88], [3.42, 15.03, 29.79]], "largest_force_eV_per_A": 0.067}, "run_times": ["structure search with the learned potential PET-MAD and D3 (240 atoms): 919 s on 16 vCPUs (AMD EPYC).", "r²SCAN+rVV10 potentials and edges of a bulk crystal in our DFT code (12 atoms): 7 s on 16 vCPUs (AMD EPYC).", "HSE06 band edges of a bulk crystal in our DFT code (12 atoms): 29 s on 16 vCPUs (Intel Xeon).", "r²SCAN+rVV10 relaxation of a slab in our DFT code, 3 runs (60 to 240 atoms): 162 to 3,415 s each on 16 vCPUs (AMD EPYC, Intel Xeon).", "r²SCAN+rVV10 single point of a slab in our DFT code (240 atoms): 499 s on 60 vCPUs (Intel Xeon).", "r²SCAN+rVV10 single point of a slab in our DFT code, 2 runs (60 to 180 atoms): 76 to 246 s each on 16 vCPUs (AMD EPYC)."]}